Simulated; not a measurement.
{"formula": "Fr2CuF8", "space_group": "I4/mmm", "property": "orbital make-up of the electronic states", "method": {"name": "r²SCAN, with Löwdin's projections of the states", "program": "our DFT code", "known_error": "In our tests on 61 crystals, our DFT code and VASP agreed within 0.05 eV on a centre and 1 point on a share nine times in ten, but another choice of orbitals often changes a share by 10 to 60% of itself, and typically moves a centre by 0.1 eV, or by 0.3 for an early metal's d and 0.7 for a metal's p."}, "notes": ["Our DFT code projects the states on free atoms' orbitals, made orthogonal by Löwdin's method, and our own script averages over energy, so counts and shares are approximate.", "A shell's centre is the mean energy of the middle 80% of its filled states, over all its element's atoms, and its marks are the means around their 10% and 90% points. Its count includes its share of the bonds, so a formally empty shell has one too.", "What a shell has below the lowest energy that is counted, as in the 2s bands of N, O and F, is left out, so its count can be short.", "Energies are from the valence-band top, and states are counted down to −12 eV. A shell may have gaps between its marks, so its centre is a mean and needn't be a level. Weight in a distant band can pull a mark far out, and the centre too.", "The shares of the highest filled and the lowest empty state are means over any states that are degenerate with them. Those within 0.3 eV can differ, since a flatter band nearby can outweigh that state.", "The rest of the states lies in shells that aren't named, such as most elements' outer s, or in no orbital, as between the atoms. Most metals' empty p shells aren't projected on, so their neighbours' counts and shares take in part of that weight.", "The values leave out spin–orbit coupling.", "The remaining notes are on the crystal's structure and ground state.", "Nearly all the compounds of Fr from which the hull is built are copies of like elements' compounds, so a missing competing phase is likelier than usual.", "r²SCAN can choose the wrong magnetic order, or give one to a crystal that really has none."], "caution": "The crystal's structure or ground state is in some doubt; see the notes after the results.", "values": {"filled_shells": {"Cu 3d": {"electrons_per_atom": 8.6, "centre_eV": -4.2, "lower_mark_eV": -5.6, "upper_mark_eV": -1.1}, "F 2p": {"electrons_per_atom": 5.4, "centre_eV": -2.34, "lower_mark_eV": -5.5, "upper_mark_eV": -0.8}}, "shares_within_0.3_eV_of_the_valence_band_top_percent": {"F 2p": 70, "Cu 3d": 28, "the rest": 2}, "shares_within_0.3_eV_of_the_conduction_band_bottom_percent": {"F 2p": 63, "Cu 3d": 35, "the rest": 2}, "shares_of_the_highest_filled_state_percent": {"F 2p": 70, "Cu 3d": 28, "the rest": 2}, "shares_of_the_lowest_empty_state_percent": {"F 2p": 63, "Cu 3d": 35, "the rest": 2}}, "structure": {"cell": {"a": 6.388, "c": 9.792}, "sites": [["Fr", "4d", 0, 0.5, 0.25], ["Cu", "2a", 0, 0, 0], ["F", "4e", 0, 0, 0.1954], ["F", "4e", 0, 0, 0.4267], ["F", "8h", 0.1967, 0.1967, 0]], "relaxed_in": "r²SCAN", "starting_structure": "a guess, made by putting other elements into another crystal's structure, with its cell estimated from like compounds, by learned potentials and a fit to DFT's volumes"}, "ground_state": {"method": "r²SCAN", "program": "our DFT code", "energy_above_hull_meV_per_atom": 0, "magnetic_order": "antiferromagnetic"}, "notes_on_the_results": {"notes": ["The remaining notes are on the crystal's structure and ground state.", "The crystal's relaxation began in space group C2/m with 11 atoms in the primitive cell, and ended within 0.03 Å of the higher symmetry of space group I4/mmm.", "Without a U, the gap in r²SCAN of a compound with moments on an open d shell can be several times too narrow."]}, "run_times": {"this_property": ["Our DFT code, r²SCAN single point with density of states (22 atoms, 90 k-points, 600-point k-mesh for the density of states, spin-polarised): 5.8 min on 16 vCPUs (Intel Xeon)."]}}